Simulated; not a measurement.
{"title": "Diffusion of Pd through Ta₂AlC, as an interstitial", "series": ["Guests in Ta₂AlC, between the sites", "Pd in conducting carbides, between the sites"], "method": "Plane-wave PAW DFT in our DFT code, in a neutral periodic cell of the ideal crystal, of fixed size, at 0 K, with no zero-point energy or spin–orbit coupling. The learned potential PET-OMat-S 1.0 proposed starting structures, and gives none of the values. r²SCAN relaxed them with quicker settings: a 2×2×2 k-mesh, a smearing of 0.2 eV, coarser grids, larger cores for a host's late metals, and plane waves that fade out around 390 eV. r²SCAN's energies are single points at those structures, on a 6×6×5 mesh (interpolated from a coarser one) with that cutoff at 390 eV and a search for lower electronic and magnetic states, and are extrapolated from a smearing of 0.1 eV to none. PBEsol, RPBE and optB86b-vdW gave single points on the coarse mesh, with spin only where r²SCAN has moments and with those structures stretched to each one's own lattice, and take r²SCAN's correction for the mesh. Tantalum has 13 valence electrons.", "search": "The potential found 18 forms and tried 39 paths between them. r²SCAN then made 18 relaxations, screened the saddles that could matter by single points, and made 11 climbing-image elastic bands, from bent starts. No saddle's vibrations were calculated. The search lets the guest push out a host atom that stays near, but adds no other defect to the ideal crystal. This is diffusion through the perfect lattice, while in a real film grain boundaries are often much faster.", "definitions": "The migration barrier is the highest saddle of the lowest path found on which the guest can travel without end, over the defect's lowest form. The highest saddle over the guest's own element is the solution energy plus the barrier. The guest comes from face-centred cubic Pd. The host's formation energy takes its carbon from diamond. A relaxation volume is by how much the defect would swell the crystal at a fixed shape (which the bulk modulus also assumes), and directions are on the conventional cell's three axes.", "known_errors": "Interstitials' barriers in compounds haven't been checked against measurements. In tests, a final mesh 1.6 times as dense moved 9 barriers by 0.01 eV on average (0.4% of their size, and 0.03 eV at most), and 21 vacancies' formation energies by 0.03 eV on average (1.4% of their size, and 0.13 eV at most). Cells of twice the size moved 14 barriers by 0.09 eV on average (3.0% of their size, and 0.39 eV at most), and 12 vacancies' formation energies by 0.07 eV on average (2.3% of their size, and 0.29 eV at most). VASP in our DFT code's place moved 7 barriers by 0.01 eV on average (0.3% of their size, and 0.02 eV at most), and 4 vacancies' formation energies by 0.01 eV on average (0.3% of their size, and 0.02 eV at most). The search can miss a lower path or form. Of 53 routes that a test searched again, twice as hard and with other potentials, 4 ended with a saddle or a resting form over 0.1 eV lower, and 2 with one that much higher, by up to 23% of the barrier. ", "host": {"name": "Ta₂AlC", "structure": "layered MAX phase", "space_group": "P6_3/mmc (194)", "r²SCAN lattice constants, Å": [3.076, 3.076, 13.93], "r²SCAN bulk modulus, GPa": 205, "supercell": "128 sites, at least 12.3 Å from their images", "formation energy, eV per atom": {"r²SCAN": -0.62, "PBEsol": -0.58, "RPBE": -0.56, "optB86b-vdW": -0.57}}, "values": {"migration barrier, eV": {"r²SCAN": 0.67, "PBEsol": 0.66, "RPBE": 0.58, "optB86b-vdW": 0.62}, "solution energy, eV": {"r²SCAN": 0.31, "PBEsol": 0.27, "RPBE": 0.37, "optB86b-vdW": 0.31}, "highest saddle over the guest's own element, eV": {"r²SCAN": 0.97, "PBEsol": 0.93, "RPBE": 0.96, "optB86b-vdW": 0.94}, "directions": "That barrier is for travel within the (0 0 1) plane or any equivalent. No way in all three dimensions was established.", "agreement": "r²SCAN, PBEsol, RPBE and optB86b-vdW put the migration barrier from 0.58 to 0.67 eV, a spread of 13% of r²SCAN's value."}, "rates": {"about": "Each is log₁₀ of a rate in s⁻¹, as ν exp(−E/kT) with that functional's energy. ν is 1.8 THz, the frequency in a sine-shaped well of the limiting hop's r²SCAN height, length and mass. That leaves out the entropy and the number of equivalent hops, which can add two or more decades, and an error of 0.1 eV is 0.75 decades at 400 °C.", "one interstitial's passages over the highest saddle": {"100 °C": {"r²SCAN": 3.3, "PBEsol": 3.4, "RPBE": 4.4, "optB86b-vdW": 3.9}, "400 °C": {"r²SCAN": 7.3, "PBEsol": 7.3, "RPBE": 7.9, "optB86b-vdW": 7.6}, "800 °C": {"r²SCAN": 9.1, "PBEsol": 9.2, "RPBE": 9.5, "optB86b-vdW": 9.3}}}, "the lowest form, in r²SCAN": {"form": "The guest lies off the sites, 1.76 Å from the nearest.", "guest's nearest atoms' distances, Å": {"Al": [2.26, 2.26, 2.27], "Ta": [2.85, 2.85, 2.85, 2.85, 2.85, 2.85]}, "guest's moment, μB": 0.0, "relaxation volume, Å³": 13.4, "atoms around the guest (x y z from it, Å)": "Al 0.00 -2.26 0.00; Al -1.93 1.18 0.00; Al 1.93 1.18 0.00; Ta -1.54 -0.89 2.22; Ta 1.54 -0.89 2.22; Ta -1.54 -0.89 -2.23; Ta 1.54 -0.89 -2.23; Ta 0.00 1.78 2.22; Ta 0.00 1.78 -2.22; C 0.00 0.01 3.47; C 0.00 0.01 -3.47"}, "the highest saddle, in r²SCAN": {"on a hop in which": "the guest moves 3.09 Å", "guest's nearest atoms' distances, Å": {"Al": [2.26, 2.54, 2.54], "Ta": [2.58, 2.58]}, "guest's moment, μB": 0.0, "relaxation volume, Å³": 13.6, "atoms around the guest (x y z from it, Å)": "Al 0.00 -2.26 0.00; Al -1.55 2.01 0.00; Al 1.55 2.01 0.00; Ta 0.00 1.14 -2.31; Ta 0.00 1.14 2.31; Al -3.06 -0.66 0.00; Al 3.06 -0.66 0.00; Ta -1.55 -1.60 2.22; Ta -1.55 -1.60 -2.22; Ta 1.55 -1.60 2.22; Ta 1.55 -1.60 -2.22"}, "path": {"about": "Energies here are r²SCAN's with the quicker settings, over form A, which is the lowest with the final ones. These hops can be repeated without end, and each round advances the guest by 2.66 Å along [1 -1 0] on average.", "forms": {"A": {"energy, eV": 0.0, "form": "The guest lies off the sites, 1.76 Å from the nearest."}}, "hops": [{"from": "A", "to": "A", "in which": "the guest moves 3.09 Å", "top, eV": 0.7}]}, "run_times": ["r²SCAN relaxation of the perfect supercell, in our DFT code (128 atoms): 80 s on 16 vCPUs (AMD EPYC).", "r²SCAN single points at the full cutoff, on the fine mesh with a search for lower electronic states, and on the coarse mesh, in our DFT code (128 atoms): 468 s on 32 vCPUs (AMD EPYC).", "single points in PBEsol, RPBE, optB86b-vdW, in our DFT code (128 atoms): 204 s on 8 vCPUs (AMD EPYC).", "relaxations of a reference crystal or molecule in each functional, in our DFT code, 10 runs (1 to 8 atoms): 4 to 43 s each on 8 vCPUs (AMD EPYC, Intel Xeon).", "a search for forms and paths with the learned potential PET-OMat-S 1.0, which only proposes structures (129 atoms): 931 s on 8 vCPUs (Intel Xeon).", "a stretch of the search for the lowest path, which is many r²SCAN relaxations and elastic bands, in our DFT code (129 atoms): 546 s on one H100.", "r²SCAN single points at the full cutoff, on the fine mesh with a search for lower electronic states, and on the coarse mesh, in our DFT code, 2 runs (129 atoms): 31 to 37 s each on one H100.", "single points in PBEsol, RPBE, optB86b-vdW, in our DFT code (129 atoms): 18 s on one H100."]}